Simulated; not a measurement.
{"series": "Defects on a site of Si in 3C-SiC, at the charge 0", "what_changes": "the guest", "about": "These values are gathered from the members' own records, and the series may have further members that aren't given here. A pair of members is compared in the methods that have both. The methods disagree on it if two put it in opposite orders, each by more than any stated margin, and it's otherwise too close to tell if one is within that margin. Signs are counted likewise. A percentage is null where the mean size is within the margin. Agreement between methods doesn't show that they're right.", "quantities": [{"quantity": "the relaxation volume, in Å³", "methods_and_checks": ["Plane-wave PAW DFT, from supercells' stresses, with each method on its own lattice. Against measurements, and as a share of their mean size, HSE06 missed the volumes of 12 dopants in Si, Ge, GaAs and diamond by 20% on average, the pressure shifts of 16 levels in Si, Ge, GaAs and InP by 19%, and the traceless dipoles of 6 defects in Si and diamond by 26%, with every clear sign right. Most of those levels' shifts are largely the band's own. No other host was checked, and so no oxide or nitride."], "members": [{"member": "Ag on a site of Si", "HSE06": 8.6, "DD-r²SCAN": 8.7, "r²SCAN": 8.6}, {"member": "Al on a site of Si", "HSE06": 3.7, "DD-r²SCAN": 3.7, "r²SCAN": 3.6}, {"member": "Au on a site of Si", "HSE06": 8.6, "DD-r²SCAN": 8.8, "r²SCAN": 8.8}, {"member": "B on a site of Si", "HSE06": -4.2, "DD-r²SCAN": -3.9, "r²SCAN": -4.4}, {"member": "Be on a site of Si", "HSE06": 0.0, "DD-r²SCAN": 0.3, "r²SCAN": -0.5}, {"member": "C on a site of Si", "HSE06": -10.0, "DD-r²SCAN": -9.7, "r²SCAN": -9.7}, {"member": "Co on a site of Si", "HSE06": 1.2, "DD-r²SCAN": 1.4, "r²SCAN": 0.8}, {"member": "Cr on a site of Si", "HSE06": 2.8, "DD-r²SCAN": 2.9, "r²SCAN": 2.9}, {"member": "Cu on a site of Si", "HSE06": 3.4, "DD-r²SCAN": 3.3, "r²SCAN": 3.1}, {"member": "Fe on a site of Si", "HSE06": 3.3, "DD-r²SCAN": 3.3, "r²SCAN": 2.7}, {"member": "Ga on a site of Si", "HSE06": 4.5, "DD-r²SCAN": 4.4, "r²SCAN": 4.2}, {"member": "Ge on a site of Si", "HSE06": 3.0, "DD-r²SCAN": 2.9, "r²SCAN": 3.0}, {"member": "Ir on a site of Si", "HSE06": 5.8, "DD-r²SCAN": 6.0, "r²SCAN": 6.0}, {"member": "Mg on a site of Si", "HSE06": 7.6, "DD-r²SCAN": 7.5, "r²SCAN": 7.4}, {"member": "Mn on a site of Si", "HSE06": 3.0, "DD-r²SCAN": 3.1, "r²SCAN": 2.6}, {"member": "Mo on a site of Si", "HSE06": 7.5, "DD-r²SCAN": 7.7, "r²SCAN": 7.6}, {"member": "Ni on a site of Si", "HSE06": 1.8, "DD-r²SCAN": 1.9, "r²SCAN": 1.5}, {"member": "Pt on a site of Si", "HSE06": 6.5, "DD-r²SCAN": 6.7, "r²SCAN": 6.8}, {"member": "Rh on a site of Si", "HSE06": 4.9, "DD-r²SCAN": 5.2, "r²SCAN": 5.1}, {"member": "Ru on a site of Si", "HSE06": 5.2, "DD-r²SCAN": 5.3, "r²SCAN": 5.4}, {"member": "Sc on a site of Si", "HSE06": 9.4, "DD-r²SCAN": 9.5, "r²SCAN": 9.4}, {"member": "Ti on a site of Si", "HSE06": 5.2, "DD-r²SCAN": 5.3, "r²SCAN": 5.3}, {"member": "W on a site of Si", "HSE06": 8.0, "DD-r²SCAN": 8.1, "r²SCAN": 8.0}, {"member": "Zn on a site of Si", "HSE06": 5.2, "DD-r²SCAN": 5.1, "r²SCAN": 4.7}, {"member": "a vacancy of Si", "HSE06": 3.7, "DD-r²SCAN": 3.6, "r²SCAN": 3.4}, {"member": "vanadium on a site of Si", "HSE06": 3.7, "DD-r²SCAN": 3.8, "r²SCAN": 3.8}], "agreement": {"margin": 0.7, "all methods": {"on_each_member's_sign": {"agree": 25, "disagree": 0, "too_close_to_tell": 1}, "on_each_pair's_order": {"agree": 273, "disagree": 0, "too_close_to_tell": 52}}, "DD-r²SCAN against HSE06": {"on_each_member's_sign": {"agree": 25, "disagree": 0, "too_close_to_tell": 1}, "on_each_pair's_order": {"agree": 275, "disagree": 0, "too_close_to_tell": 50}, "mean_difference": 0.0962, "mean_absolute_difference_as_percent_of_the_mean_size": 2.8, "mean_absolute_difference_in_changes_between_members_as_percent_of_their_mean_size": 3.7}, "r²SCAN against HSE06": {"on_each_member's_sign": {"agree": 25, "disagree": 0, "too_close_to_tell": 1}, "on_each_pair's_order": {"agree": 273, "disagree": 0, "too_close_to_tell": 52}, "mean_difference": -0.0885, "mean_absolute_difference_as_percent_of_the_mean_size": 4.5, "mean_absolute_difference_in_changes_between_members_as_percent_of_their_mean_size": 7.4}}}]}